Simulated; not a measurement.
{"material": "Fm-3m ErSb(100) on Pnnm In₄Se₃(010)", "family": "metals on semiconductors and insulators", "design": {"substrate": "In4Se3", "film": "ErSb", "fit": 1}, "method": "One abrupt interface between two stoichiometric slabs in vacuum, at 0 K, with the film strained to the substrate. Indices are on the axes of each space group's standard setting. Each crystal was relaxed beforehand in r²SCAN+rVV10 in VASP. The learned potential PET-MAD ranked its faces and endings, and with D3 chose the arrangement, and but for magnetic metals and some other magnets set the film's thinning and inner displacements and each slab's far face, which DFT holds as they are. r²SCAN+rVV10 in our DFT code (PAW, 480 eV, dipole correction) relaxed up to 6 Å on each side of the interface, and the same atoms of each slab alone, for up to three pairs of endings. The values are those of the pair with the highest work of separation less the cost of its two cuts, which is the potential's less what the bare slabs gain in DFT. Band edges are those of the unstrained bulk crystals in HSE06, plus any spin–orbit shift from r²SCAN in VASP, lined up by the atoms' potentials in each slab's middle, and followed to the interface along any field there.", "check_against_measurements": {"summary": "The barriers were compared with published measurements on 249 pairs, whatever face was measured and with a pair's two barriers related by its measured gap, and were 0.45 eV off for electrons and 0.53 for holes (root mean square), with the largest misses on wide gaps. Their differences between two substrates under one metal beat predicting none, though for electrons only narrowly without the gaps of over 5 eV, but those between two metals on one substrate didn't: they were 0.44 eV off against 0.38, though 70% of those measured at 0.2 eV or more had the right sign. The works were compared with those of 62 pairs, mostly from liquid drops on ceramics or glass and then raised by 28% (the median by which the solid metals' calculated surface energies exceed their liquids' measured surface tensions), and were 0.76 J/m² too high on average, most of all on nitrides, SiC and diamond, and their differences were worse than predicting none (1.04 against 0.54 J/m²). The dipole is unchecked. Where two metals' barriers were calculated to differ by 0.65 eV or more, the measured difference was typically a third of that, so a ranking of metals is the calculation's, and may not hold in real contacts. The 25 electron barriers that were calculated at 0.6 eV or less, with 1.5 eV or more for holes, were 0.5 eV too low on average. About a fifth of the library was added after this comparison: most of its magnets, ordered alloys and semimetals, every crystal of over 24 atoms, and those with Pr, Nd or a noble gas. Eleven electron barriers with those metals, seven of them Cr's, were then 0.77 eV off, or 0.43 without Cr on BN, which was 2.2 eV too low. Three more were stopped unfinished.", "properties": {"electron barrier": {"bar": "missed, with an error in a change of substrate of 0.63 eV, against a bar of 0.40 and 1.31 for predicting no change", "least_change_taken_as_resolved": "0.65 eV"}, "hole barrier": {"bar": "missed, with an error in a change of substrate of 0.80 eV, against a bar of 0.40 and 1.71 for predicting no change", "least_change_taken_as_resolved": "0.8 eV"}}, "failed": {"a barrier's change between two metals on one substrate": "an error of 0.44 eV, against a bar of 0.40 and 0.38 for predicting no change", "work of separation": "an error in a change of 1.04 J/m², against a bar of 0.45 and 0.54 for predicting no change"}}, "known_limit": "Against measurements of liquid metals on crystals with a gap, this method's works of separation did worse than predicting no change. They are those of ideal, clean faces, and can be many times the measured ones, above all on diamond, SiC and nitrides. Where our DFT code holds a lanthanide's 4f shell in the core, it uses pslibrary's PAW files with an added f projector. That projector was set by agreement with VASP, so a repeat in VASP isn't wholly independent.", "warnings": ["The 4f electrons of Er are held in the core, as for a trivalent atom, by pslibrary's PAW files with an added f projector that was set by agreement with VASP.", "Only those faces of In₄Se₃ that have small cells were tried, so it may have one of lower energy.", "Nothing tests how far the two crystals would react in time, or whether this interface could be grown. Other faces, endings or oxygen contents can give very different values."], "caution": "Some of these results are doubtful; see the notes after them.", "substrate": {"formula": "In4Se3", "space_group": "Pnnm", "lattice_lengths_A": [12.372, 15.444, 4.085], "face": "(010)", "cells_in_the_ending": 1, "outer_planes_before_relaxing": "InSe, In at 1.7 Å, Se at 2.6 Å", "on_the_relaxed_bare_face": "each element's outermost atom lies at a depth of 0.0 Å for Se and 0.4 Å for In", "hse06_gap_eV": 0.62, "r2scan_rvv10_gap_without_spin_orbit_coupling_eV": 0.45, "spin_orbit_coupling_included": true, "bare_ionisation_energy_eV": 4.86, "bare_electron_affinity_eV": 4.23}, "film": {"formula": "ErSb", "space_group": "Fm-3m", "lattice_lengths_A": [6.12, 6.12, 6.12], "face": "(100)", "cells_in_the_ending": 1, "outer_planes_before_relaxing": "ErSb, ErSb at 3.1 Å", "on_the_relaxed_bare_face": "each element's outermost atom lies at a depth of 0.0 Å for Sb and 0.3 Å for Er", "note": "The lattice lengths are the unstrained crystal's, and the bare levels the strained film's.", "bare_work_function_eV": 4.12}, "fit": "8 cells of ErSb(100) on 3 of In₄Se₃(010), with [010] along [001], in 151.6 Å² and 190 atoms; the film is strained by +1.1% and +0.1% in the plane and +0.1% along its normal", "values": {"electron_barrier_eV": 0.15, "hole_barrier_eV": 0.47, "work_of_separation_J_per_m2": 0.34, "shortest_distance_across_A": 2.92, "interface_dipole_eV": -0.26}, "standard_errors": {}, "definitions": {"electron_barrier_eV": "The substrate's conduction edge less the Fermi level.", "hole_barrier_eV": "The Fermi level less the substrate's valence edge.", "work_of_separation_J_per_m2": "The energy to part the interface into two relaxed slabs, with the film still strained.", "shortest_distance_across_A": "The shortest distance between an atom of the substrate and one of the film.", "interface_dipole_eV": "How far joining raises the film's levels against the substrate's, from where a common vacuum level puts them."}, "search": ["the learned potential PET-MAD, with D3's dispersion, relaxed 32 placings, and has a work of separation of 0.34 J/m² for this one", "In₄Se₃ ends, before relaxing and in one cell of its face, in InSe, In at 1.7 Å, Se at 2.6 Å", "ErSb ends, before relaxing and in one cell of its face, in ErSb, ErSb at 3.1 Å", "the potential has no spin, and was given Y in place of Er"], "other_endings": [], "bonding": "shortest distance across 2.92 Å (Er–Se, the film's atom first); contacts within 1.17 times their covalent radii and 0.7 Å of both atoms' shortest: Er–Se 2.0 per nm² at 2.92–3.47 Å, Er–In 1.3 per nm² at 3.12–3.30 Å, Sb–In 0.7 per nm² at 3.23 Å", "structure": {"cell_A": [[12.255, 0.0, 0.0], [0.0, 12.372, 0.0], [0.0, 0.0, 51.2]], "symbols": "In Se In Se In In Se Se In In Se In Se In In Se In Se In In Se Se In In Se In Se In In Se In Se In In Se Se In In Se In Se In In Se In Se In In Se Se In In Se In Se In In Se In Se In In Se Se In In Se In Se In In Se In Se In In Se Se In In Se In Se In In Se In Se In In Se Se In In Se In Se In In Se In Se In In Se Se In In Se In Se In In Se In Se In In Se Se In In Se In Se In Er Sb Er Sb Er Sb Er Sb Er Sb Er Sb Er Sb Er Sb Er Sb Er Sb Er Sb Er Sb Er Sb Er Sb Er Sb Er Sb Er Sb Er Sb Er Sb Er Sb Er Sb Er Sb Er Sb Er Sb Er Sb Er Sb Er Sb Er Sb Er Sb Er Sb Er Sb Er Sb", "substrate_atoms": 126, "positions_from_the_learned_potential_A": [[12.25, 11.02, 7.2], [12.25, 8.15, 6.83], [2.04, 7.89, 8.46], [2.04, 10.44, 9.51], [2.05, 6.51, 10.87], [12.25, 10.43, 11.34], [2.05, 1.74, 11.36], [0.01, 7.88, 12.12], [2.04, 4.15, 12.41], [0.01, 0.52, 12.66], [0.0, 4.32, 14.16], [2.04, 7.49, 14.52], [2.04, 10.44, 14.53], [0.0, 1.78, 15.12], [0.0, 10.59, 16.2], [2.04, 1.93, 16.79], [2.04, 4.88, 16.8], [0.0, 8.05, 17.16], [0.0, 12.06, 18.55], [2.04, 8.18, 18.92], [0.0, 4.46, 19.19], [2.04, 10.65, 19.85], [0.0, 1.99, 20.13], [2.04, 5.87, 20.49], [2.04, 1.87, 21.88], [0.0, 11.07, 22.24], [0.0, 8.11, 22.25], [2.04, 4.41, 22.85], [2.04, 7.97, 23.92], [0.0, 4.26, 24.52], [0.0, 1.3, 24.52], [2.04, 10.51, 24.88], [2.03, 6.69, 26.39], [12.25, 10.28, 26.61], [2.07, 1.75, 26.91], [12.25, 7.92, 27.69], [1.95, 4.29, 27.82], [0.05, 0.3, 28.04], [12.2, 4.3, 29.7], [0.07, 1.7, 30.4], [1.96, 2.13, 32.2], [2.86, 4.76, 32.41], [4.08, 11.02, 7.2], [4.08, 8.15, 6.83], [6.12, 7.89, 8.46], [6.13, 10.44, 9.51], [6.14, 6.51, 10.87], [4.08, 10.43, 11.34], [6.14, 1.74, 11.36], [4.09, 7.88, 12.12], [6.13, 4.15, 12.41], [4.1, 0.52, 12.66], [4.09, 4.32, 14.16], [6.13, 7.49, 14.52], [6.13, 10.44, 14.53], [4.09, 1.78, 15.12], [4.09, 10.59, 16.2], [6.13, 1.93, 16.79], [6.13, 4.88, 16.8], [4.09, 8.05, 17.16], [4.09, 12.06, 18.55], [6.13, 8.18, 18.92], [4.09, 4.46, 19.19], [6.13, 10.65, 19.85], [4.09, 1.99, 20.13], [6.13, 5.87, 20.49], [6.13, 1.87, 21.88], [4.09, 11.07, 22.24], [4.09, 8.11, 22.25], [6.13, 4.41, 22.85], [6.13, 7.97, 23.92], [4.09, 4.26, 24.52], [4.09, 1.3, 24.52], [6.13, 10.51, 24.88], [6.13, 6.7, 26.39], [4.08, 10.32, 26.64], [6.11, 1.74, 26.9], [4.08, 7.94, 27.69], [6.16, 4.28, 27.78], [4.09, 0.36, 28.15], [4.05, 4.33, 29.51], [4.14, 1.84, 30.57], [6.22, 2.45, 32.16], [6.16, 5.48, 31.75], [8.17, 11.02, 7.2], [8.17, 8.15, 6.83], [10.21, 7.89, 8.46], [10.21, 10.44, 9.51], [10.22, 6.51, 10.87], [8.17, 10.43, 11.34], [10.22, 1.74, 11.36], [8.18, 7.88, 12.12], [10.21, 4.15, 12.41], [8.18, 0.52, 12.66], [8.17, 4.32, 14.16], [10.21, 7.49, 14.52], [10.21, 10.44, 14.53], [8.17, 1.78, 15.12], [8.17, 10.59, 16.2], [10.21, 1.93, 16.79], [10.21, 4.88, 16.8], [8.17, 8.05, 17.16], [8.17, 12.06, 18.55], [10.21, 8.18, 18.92], [8.17, 4.46, 19.19], [10.21, 10.65, 19.85], [8.17, 1.99, 20.13], [10.21, 5.87, 20.49], [10.21, 1.87, 21.88], [8.17, 11.07, 22.24], [8.17, 8.11, 22.25], [10.21, 4.41, 22.85], [10.21, 7.97, 23.92], [8.17, 4.26, 24.52], [8.17, 1.3, 24.52], [10.21, 10.51, 24.88], [10.21, 6.66, 26.37], [8.17, 10.3, 26.62], [10.22, 1.72, 26.95], [8.18, 7.93, 27.69], [10.26, 4.28, 27.82], [8.14, 0.32, 28.07], [8.24, 4.28, 29.6], [8.09, 1.7, 30.45], [10.22, 1.41, 31.99], [10.2, 4.31, 32.16], [6.97, 5.9, 44.11], [6.98, 9.0, 44.37], [6.98, 8.99, 41.2], [6.98, 5.9, 41.12], [6.99, 5.89, 38.02], [6.98, 9.0, 38.13], [6.99, 8.99, 35.13], [7.0, 5.89, 34.85], [0.85, 5.9, 44.11], [0.85, 9.0, 44.37], [0.85, 8.99, 41.2], [0.85, 5.9, 41.12], [0.85, 5.88, 38.0], [0.85, 8.98, 38.13], [0.84, 8.96, 35.13], [0.85, 5.84, 34.8], [3.91, 2.81, 44.11], [3.91, 5.9, 44.37], [3.91, 5.9, 41.2], [3.91, 2.81, 41.12], [3.92, 2.83, 38.07], [3.92, 5.93, 38.15], [3.94, 5.97, 35.15], [3.92, 2.87, 35.05], [6.97, 12.09, 44.11], [6.98, 2.81, 44.37], [6.98, 2.81, 41.2], [6.98, 12.09, 41.12], [7.0, 12.1, 38.01], [6.97, 2.81, 38.1], [6.95, 2.75, 34.99], [6.97, 12.04, 34.88], [10.04, 2.81, 44.11], [10.04, 5.9, 44.37], [10.04, 5.9, 41.2], [10.04, 2.81, 41.12], [10.04, 2.82, 38.1], [10.05, 5.93, 38.11], [10.04, 5.96, 35.07], [10.03, 2.9, 35.1], [0.85, 12.09, 44.11], [0.85, 2.81, 44.37], [0.85, 2.81, 41.2], [0.85, 12.09, 41.12], [0.83, 12.09, 38.02], [0.85, 2.81, 38.1], [0.86, 2.7, 35.03], [0.85, 12.01, 34.9], [3.91, 8.99, 44.11], [3.91, 12.09, 44.37], [3.91, 12.09, 41.2], [3.91, 9.0, 41.12], [3.92, 9.01, 38.01], [3.91, 12.1, 38.13], [3.91, 12.11, 35.13], [3.91, 9.03, 34.85], [10.04, 8.99, 44.11], [10.04, 12.09, 44.37], [10.04, 12.09, 41.2], [10.04, 9.0, 41.12], [10.04, 9.02, 37.99], [10.04, 12.1, 38.04], [10.04, 12.19, 34.89], [10.05, 9.05, 34.81]], "relaxed_positions_A": [[12.25, 11.02, 7.2], [12.25, 8.15, 6.83], [2.04, 7.89, 8.46], [2.04, 10.44, 9.51], [2.05, 6.51, 10.87], [12.25, 10.43, 11.34], [2.05, 1.74, 11.36], [0.01, 7.88, 12.12], [2.04, 4.15, 12.41], [0.01, 0.52, 12.66], [0.0, 4.32, 14.16], [2.04, 7.49, 14.52], [2.04, 10.44, 14.53], [0.0, 1.78, 15.12], [0.0, 10.59, 16.2], [2.04, 1.93, 16.79], [2.04, 4.88, 16.8], [0.0, 8.05, 17.16], [0.0, 12.06, 18.55], [2.04, 8.18, 18.92], [0.0, 4.46, 19.19], [2.04, 10.65, 19.85], [0.0, 1.99, 20.13], [2.04, 5.87, 20.49], [2.04, 1.87, 21.88], [0.0, 11.07, 22.24], [0.0, 8.11, 22.25], [2.04, 4.41, 22.85], [2.04, 7.97, 23.92], [0.0, 4.26, 24.52], [0.0, 1.3, 24.52], [2.04, 10.51, 24.88], [2.02, 6.71, 26.4], [12.25, 10.3, 26.6], [2.08, 1.77, 26.91], [12.24, 7.95, 27.71], [1.96, 4.3, 27.81], [0.05, 0.31, 28.04], [12.2, 4.33, 29.64], [0.04, 1.75, 30.37], [1.92, 2.14, 32.2], [2.93, 4.72, 32.49], [4.08, 11.02, 7.2], [4.08, 8.15, 6.83], [6.12, 7.89, 8.46], [6.13, 10.44, 9.51], [6.14, 6.51, 10.87], [4.08, 10.43, 11.34], [6.14, 1.74, 11.36], [4.09, 7.88, 12.12], [6.13, 4.15, 12.41], [4.1, 0.52, 12.66], [4.09, 4.32, 14.16], [6.13, 7.49, 14.52], [6.13, 10.44, 14.53], [4.09, 1.78, 15.12], [4.09, 10.59, 16.2], [6.13, 1.93, 16.79], [6.13, 4.88, 16.8], [4.09, 8.05, 17.16], [4.09, 12.06, 18.55], [6.13, 8.18, 18.92], [4.09, 4.46, 19.19], [6.13, 10.65, 19.85], [4.09, 1.99, 20.13], [6.13, 5.87, 20.49], [6.13, 1.87, 21.88], [4.09, 11.07, 22.24], [4.09, 8.11, 22.25], [6.13, 4.41, 22.85], [6.13, 7.97, 23.92], [4.09, 4.26, 24.52], [4.09, 1.3, 24.52], [6.13, 10.51, 24.88], [6.13, 6.73, 26.4], [4.08, 10.33, 26.63], [6.09, 1.77, 26.9], [4.08, 7.95, 27.72], [6.16, 4.3, 27.78], [4.09, 0.37, 28.16], [4.05, 4.33, 29.51], [4.13, 1.87, 30.58], [6.23, 2.54, 32.17], [6.12, 5.59, 31.71], [8.17, 11.02, 7.2], [8.17, 8.15, 6.83], [10.21, 7.89, 8.46], [10.21, 10.44, 9.51], [10.22, 6.51, 10.87], [8.17, 10.43, 11.34], [10.22, 1.74, 11.36], [8.18, 7.88, 12.12], [10.21, 4.15, 12.41], [8.18, 0.52, 12.66], [8.17, 4.32, 14.16], [10.21, 7.49, 14.52], [10.21, 10.44, 14.53], [8.17, 1.78, 15.12], [8.17, 10.59, 16.2], [10.21, 1.93, 16.79], [10.21, 4.88, 16.8], [8.17, 8.05, 17.16], [8.17, 12.06, 18.55], [10.21, 8.18, 18.92], [8.17, 4.46, 19.19], [10.21, 10.65, 19.85], [8.17, 1.99, 20.13], [10.21, 5.87, 20.49], [10.21, 1.87, 21.88], [8.17, 11.07, 22.24], [8.17, 8.11, 22.25], [10.21, 4.41, 22.85], [10.21, 7.97, 23.92], [8.17, 4.26, 24.52], [8.17, 1.3, 24.52], [10.21, 10.51, 24.88], [10.22, 6.69, 26.38], [8.17, 10.31, 26.62], [10.2, 1.73, 26.95], [8.18, 7.95, 27.71], [10.25, 4.29, 27.79], [8.1, 0.33, 28.08], [8.23, 4.31, 29.56], [8.08, 1.76, 30.44], [10.21, 1.46, 31.97], [10.17, 4.33, 32.22], [6.98, 5.89, 44.06], [6.99, 8.99, 44.32], [6.99, 8.98, 41.15], [6.99, 5.89, 41.07], [7.0, 5.88, 38.02], [6.99, 8.98, 38.1], [7.0, 9.01, 35.15], [6.99, 5.89, 34.87], [0.86, 5.89, 44.06], [0.86, 8.99, 44.32], [0.86, 8.98, 41.15], [0.86, 5.89, 41.07], [0.86, 5.86, 38.01], [0.86, 8.96, 38.09], [0.85, 8.98, 35.13], [0.86, 5.85, 34.82], [3.92, 2.8, 44.06], [3.92, 5.89, 44.32], [3.92, 5.89, 41.15], [3.92, 2.8, 41.07], [3.92, 2.82, 38.06], [3.93, 5.91, 38.13], [3.94, 5.96, 35.17], [3.92, 2.83, 35.06], [6.98, 12.08, 44.06], [6.99, 2.8, 44.32], [6.99, 2.8, 41.15], [6.99, 12.08, 41.07], [7.0, 12.09, 38.0], [6.98, 2.8, 38.07], [6.95, 2.76, 34.99], [6.98, 12.04, 34.89], [10.05, 2.8, 44.06], [10.05, 5.89, 44.32], [10.05, 5.89, 41.15], [10.05, 2.8, 41.07], [10.04, 2.81, 38.07], [10.06, 5.92, 38.09], [10.05, 5.92, 35.1], [10.04, 2.85, 35.09], [0.86, 12.08, 44.06], [0.86, 2.8, 44.32], [0.86, 2.8, 41.15], [0.86, 12.08, 41.07], [0.84, 12.07, 38.01], [0.86, 2.79, 38.08], [0.89, 2.71, 35.05], [0.86, 12.01, 34.92], [3.92, 8.98, 44.06], [3.92, 12.08, 44.32], [3.92, 12.08, 41.15], [3.92, 8.99, 41.07], [3.93, 9.0, 38.01], [3.92, 12.08, 38.11], [3.92, 12.06, 35.16], [3.93, 9.0, 34.88], [10.05, 8.98, 44.06], [10.05, 12.08, 44.32], [10.05, 12.08, 41.15], [10.05, 8.99, 41.07], [10.05, 9.0, 37.99], [10.05, 12.09, 38.05], [10.05, 12.13, 34.98], [10.05, 9.0, 34.86]], "largest_force_eV_per_A": 0.022}, "notes_on_the_results": {"warnings": ["ErSb has few states at its Fermi level, which its faces, strain or doping can therefore move, and it's calculated without spin–orbit coupling."]}, "run_times": ["structure search with the learned potential PET-MAD and D3 (190 atoms): 195 s on 16 vCPUs (AMD EPYC).", "r²SCAN+rVV10 potentials and edges of a bulk crystal in our DFT code (28 atoms): 11 s on 16 vCPUs (AMD EPYC).", "HSE06 band edges of a bulk crystal in our DFT code (28 atoms): 13 s on 60 vCPUs (AMD EPYC).", "r²SCAN+rVV10 relaxation of a slab in our DFT code, 3 runs (64 to 190 atoms): 105 to 2,243 s each on 16 vCPUs (Intel Xeon).", "r²SCAN+rVV10 single point of a slab in our DFT code, 2 runs (126 to 190 atoms): 211 to 1,076 s each on 60 vCPUs (Intel Xeon).", "r²SCAN+rVV10 single point of a slab in our DFT code (64 atoms): 59 s on 16 vCPUs (Intel Xeon)."]}